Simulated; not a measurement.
{"series": "The midpoint of the slip by 1/3[1 -1 0 0] on (0 0 0 1) in hcp Ru(1−x)W(x)", "what_changes": "the composition", "about": "These values are gathered from the members' own records, and the series may have further members that aren't given here. A pair of members is compared in the methods that have both. The methods disagree on it if two put it in opposite orders, each by more than any stated margin, and it's otherwise too close to tell if one is within that margin. Signs are counted likewise. A percentage is null where the mean size is within the margin. Agreement between methods doesn't show that they're right.", "quantities": [{"quantity": "the fault's energy, in mJ/m²", "methods_and_checks": ["r²SCAN relaxed a member in the DFT code, with plane waves and PAW, and any other functional is a single point on that structure, scaled to its own volume but for HSE06 and TASK. The energy of slip hasn't been checked against measurements."], "members": [{"member": "x = 0", "r2SCAN": 975.0, "PBEsol": 999.0, "RPBE": 872.0}, {"member": "x = 0.083", "note": "Its 3 quasirandom cells span 6.7 mJ/m².", "r2SCAN": 921.0, "PBEsol": 949.0, "RPBE": 829.0}, {"member": "x = 0.167", "note": "Its 3 quasirandom cells span 14.8 mJ/m².", "r2SCAN": 812.0, "PBEsol": 848.0, "RPBE": 740.0}, {"member": "x = 0.333", "note": "Its 3 quasirandom cells span 7.0 mJ/m².", "r2SCAN": 581.0, "PBEsol": 628.0, "RPBE": 544.0}], "agreement": {"margin": 3.0, "all methods": {"on_each_member's_sign": {"agree": 4, "disagree": 0}, "on_each_pair's_order": {"agree": 6, "disagree": 0}}, "PBEsol against r2SCAN": {"on_each_member's_sign": {"agree": 4, "disagree": 0}, "on_each_pair's_order": {"agree": 6, "disagree": 0}, "mean_difference": 33.8, "mean_absolute_difference_as_percent_of_the_mean_size": 4.1, "mean_absolute_difference_in_changes_between_members_as_percent_of_their_mean_size": 6.0}, "RPBE against r2SCAN": {"on_each_member's_sign": {"agree": 4, "disagree": 0}, "on_each_pair's_order": {"agree": 6, "disagree": 0}, "mean_difference": -76.0, "mean_absolute_difference_as_percent_of_the_mean_size": 9.2, "mean_absolute_difference_in_changes_between_members_as_percent_of_their_mean_size": 16.9}}}]}